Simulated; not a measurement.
{"reaction": "MoHCp(CO)2 + N2H4 → MoH(NH2)2Cp(CO)2", "what": "Oxidative addition in the gas: the metal inserts into the N–NH2 bond of N2H4.", "abbreviations": {"Cp": "cyclopentadienyl, C5H5"}, "about": "One reaction of two uncharged molecules in the gas. The first is a precursor for atomic layer or chemical vapour deposition, a fragment of one or the product of its earlier exchanges, and the other a co-reactant, etchant, by-product or radical that it may meet. Such reactions run where doses overlap, and are only analogues of those on a surface. The reaction was listed by rule, so the same pair may react faster in another way, and its molecules may never have been made. Each is taken as a monomer, though some, such as BH3 and many of Al's, dimerise. Formulas show which atoms are joined, and no multiple bonds.", "method": {"program": "PySCF 2.15.1, in Gaussian basis sets with density fitting. Elements beyond Kr have scalar-relativistic core potentials, and lighter ones no relativity.", "search": "The learned potential OrbMol-v2 searched each molecule's shapes, conformers and spins. It sought the path from random guesses with the bonds half made, and by drawing the free molecules together, and followed each saddle down on both sides. Isomers of one complex are taken to interconvert freely.", "structures": "The lowest few forms of each molecule and the lowest path's saddles were relaxed in ωB97X-D3(BJ), in def2-TZVP with def2-SVP on C and H. So were that path's intermediates, and the reactants' complex and the deepest one where the potential binds them by over 34 kJ/mol, in one whole spin. That functional also gave the harmonic vibrations (by finite differences), the dipoles, the Mayer bond orders and the Hirshfeld charges, whose free atoms are spherical, spin-restricted Hartree–Fock ones.", "energies": "Single points on those structures in def2-TZVPD, with no counterpoise correction. ωB97M-V is the main method, and each molecule has the spin that is lowest in it. Open shells are unrestricted, and so is a singlet saddle, pair's complex or molecule with a partly filled d shell, where ωB97X-D3(BJ) finds that lower. Those states were tested for stability only in that functional, from which the others start. The d⁰ molecules of Cr, Ru and Os were tested too, unless a doubt says otherwise, but are taken as open shells only where all four functionals prefer that by 8 kJ/mol or more, since exact exchange favours it. Other singlet molecules are restricted and untested. r²SCAN has no exact exchange, and usually puts barriers too low. Spin–orbit coupling is left out, but for the levels of free O, OH and halogen atoms, which are from separate first-order PBE0 runs in our DFT code.", "thermal_terms": "Ideal gases at 1 bar, of rigid rotors with unscaled harmonic vibrations, each in one conformer. The entropy of modes under about 100 cm⁻¹ is damped by Grimme's formula. All the methods share these terms."}, "known_errors": ["Against measurements on small molecules, ωB97M-V missed three of our five marks. Its reaction enthalpies are off by 7 kJ/mol on average (8%) in 27 cases with no transition metal, which passed, and by 20 (24%) in 14 with one, which missed. Its 16 rates of abstraction are off threefold on average, which passed. Its 12 other rates are off twentyfold, and their changes between like cases by 106%, which missed. The worst are its only two of transition metals: Ti(NMe2)4 with NH3 is ten million times too slow, for no known reason, and Fe(CO)4 with H2, which changes spin, 20,000 times too fast. Its 20 activation energies are off by 7 kJ/mol (42%), which missed. In that order CCSD(T), which lacks that Ti case, is off by 6%, 16%, elevenfold, eightfold and 21%. Four more cases have no calculated rate. Nearly all the rates are of silanes and germanes, and none is of Mo, W, Ru, Rh or Ir, nor of an exchange between centres, a silylation, an addition to an oxo or a transfer of O.", "In 47 random cases with a rate, most of them small, a separate search from other random starts gave one over ten times higher in 1 (2%), by 300,000 times, and over ten times lower in 2.", "DFT refines only the potential's lowest saddle for a stage, unless that fails. "], "molecules": {"MoHCp(CO)2": {"spin": "singlet", "other_spins_over_it_kJ_mol": {"triplet": {"ωB97M-V": 9.6, "PW6B95-D3(BJ)": 25.3, "PBE0-D3(BJ)": 18.6, "r²SCAN-D4": 17.5}}, "charges_e": ["Mo +0.36"], "dipole_D": 3.51, "symmetry_number": 1}, "N2H4": {"spin": "singlet", "reacting_bonds": ["N–N 1.42 Å, order 1.08"], "charges_e": ["N -0.23"], "dipole_D": 2.04, "symmetry_number": 2}, "MoH(NH2)2Cp(CO)2": {"spin": "singlet", "reacting_bonds": ["Mo–N 2.06 Å, order 1.03", "Mo–N 2.07 Å, order 1.01"], "charges_e": ["Mo +0.52"], "dipole_D": 1.64, "symmetry_number": 1}}, "the_parted_bond_in_the_product": "N–N 2.71 Å, order 0.00", "reaction_enthalpy_at_298_K_kJ_mol": {"ωB97M-V": -140.8, "PW6B95-D3(BJ)": -140.2, "PBE0-D3(BJ)": -139.3, "r²SCAN-D4": -169.5, "range": "30.2 kJ/mol, 20% of their mean size", "signs": "agree"}, "of_which_zero_point_kJ_mol": -2.0, "reaction_entropy_at_298_K_J_mol_K": -165.6, "ωB97M-V_reaction_free_energy_at_1_bar_kJ_mol": {"100 °C": -79.0, "200 °C": -63.0, "300 °C": -47.5, "400 °C": -32.4}, "paths": [{"whole_spin": "singlet", "tries": 312, "path": "The lowest found, which DFT didn't confirm whole, so it has no rate. A lower one may exist.", "stages": [{"no_saddle_in_DFT": "The potential has one between the reactants' complex and the product. DFT converged one from it, but its descents didn't reach those minima.", "electronic_energy_of_the_potentials_saddle_over_the_free_reactants_kJ_mol": {"ωB97M-V": 107.9, "PW6B95-D3(BJ)": 100.0, "PBE0-D3(BJ)": 99.9, "r²SCAN-D4": 66.4, "range": "41.5 kJ/mol, 44% of their mean size", "signs": "agree"}}], "lowest_complexes_found": [{"what": "the reactants' complex", "enthalpy_over_the_free_reactants_at_298_K_kJ_mol": {"ωB97M-V": -142.0, "PW6B95-D3(BJ)": -136.7, "PBE0-D3(BJ)": -145.0, "r²SCAN-D4": -147.9, "range": "11.2 kJ/mol, 8% of their mean size", "signs": "agree"}, "entropy_at_298_K_J_mol_K": -170.5, "parting": ["N–N 1.43 Å, order 1.07"], "forming": ["Mo–N 2.26 Å, order 0.42", "Mo–N 3.14 Å, order 0.00"], "charge_on_the_first_reactants_atoms_e": -0.21}]}], "run_times": ["search over shapes, conformers and spins, with the learned potential OrbMol-v2, 3 runs (6 to 22 atoms): 16 to 256 s each on 4 vCPUs (AMD EPYC).", "ωB97X-D3(BJ) relaxations and vibrations, and single points in four functionals, in PySCF (16 atoms): 6,035 s on 8 vCPUs (AMD EPYC).", "ωB97X-D3(BJ) relaxations and vibrations, and single points in four functionals, in PySCF (6 atoms): 35 s on 4 vCPUs (AMD EPYC).", "ωB97X-D3(BJ) relaxations and vibrations, and single points in four functionals, in PySCF (22 atoms): 2,617 s on 16 vCPUs (AMD EPYC).", "search for a reaction's path, with the learned potential OrbMol-v2, 3 runs (22 atoms): 1,003 to 1,411 s each on 16 vCPUs (AMD EPYC).", "ωB97X-D3(BJ) saddle search and vibrations, and single points in four functionals, in PySCF (22 atoms): 22,482 s on 16 vCPUs (AMD EPYC).", "ωB97X-D3(BJ) relaxation of a complex, its vibrations, and single points in four functionals, in PySCF (22 atoms): 2,749 s on 16 vCPUs (AMD EPYC)."]}